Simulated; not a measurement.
{"series": "Single impacts of H at 25 eV on a rearranged form of amorphous SiO₂ with F, along the normal", "what_changes": "the aim", "about": "These values are gathered from the members' own records, and the series may have further members that aren't given here. A pair of members is compared in the methods that have both. The methods disagree on it if two put it in opposite orders, each by more than any stated margin, and it's otherwise too close to tell if one is within that margin. Signs are counted likewise. A percentage is null where the mean size is within the margin. Agreement between methods doesn't show that they're right.", "quantities": [{"quantity": "the share of its energy that the projectile takes away, in %", "methods_and_checks": ["Each value is from one trajectory of a neutral atom into a slab at rest, by Born–Oppenheimer dynamics in VASP in the functional that is named. It hasn't been checked against measurements. The periodic cells are small, which can change what leaves and the damage. Such cells were tested against much larger ones with Ar, on a learned potential. Where either cell lost an atom off its top, both lost as many in about 70%. The counts of broken bonds differed by 28% of their mean. Bonds are judged by distance."], "members": [{"member": "a point 0.1 Å from the highest Si atom", "note": "In r²SCAN: The H is reflected, and keeps 22.79 eV (91.2% of its energy). Nothing else leaves within 71 fs. No bond is left broken or new.", "r²SCAN": 91.2}, {"member": "point 1 of an evenly scattered sequence", "note": "In r²SCAN: The H is reflected, and keeps 10.77 eV (43.1% of its energy). Nothing else leaves within 69 fs. No bond is left broken or new. Its own record lists a doubt.", "r²SCAN": 43.1}]}, {"quantity": "the projectile's greatest depth beneath the host's highest atom, in Å", "methods_and_checks": ["Each value is from one trajectory of a neutral atom into a slab at rest, by Born–Oppenheimer dynamics in VASP in the functional that is named. It hasn't been checked against measurements."], "members": [{"member": "a point 0.1 Å from the highest Si atom", "r²SCAN": -0.26}, {"member": "point 1 of an evenly scattered sequence", "note": "Its own record lists a doubt.", "r²SCAN": 3.42}]}, {"quantity": "the greatest kinetic energy of any of the slab's atoms, in eV", "methods_and_checks": ["Each value is from one trajectory of a neutral atom into a slab at rest, by Born–Oppenheimer dynamics in VASP in the functional that is named. It hasn't been checked against measurements."], "members": [{"member": "a point 0.1 Å from the highest Si atom", "r²SCAN": 1.69}, {"member": "point 1 of an evenly scattered sequence", "note": "Its own record lists a doubt.", "r²SCAN": 3.53}]}, {"quantity": "the potential energy at the step with the greatest force on the projectile, in eV", "methods_and_checks": ["Single points in VASP on structures from one r²SCAN trajectory for each member, counted from the slab at rest and the projectile far away. All the methods share those structures, and what an impact leaves is partly chance, so their agreement doesn't make a jump between members a trend. No such energy has been checked against a measurement."], "members": [{"member": "a point 0.1 Å from the highest Si atom", "r²SCAN": 18.68, "r²SCAN+rVV10": 18.67, "PBEsol": 18.47, "RPBE": 18.85}, {"member": "point 1 of an evenly scattered sequence", "note": "Its own record lists a doubt.", "r²SCAN": 20.24, "r²SCAN+rVV10": 20.16, "PBEsol": 19.75, "RPBE": 20.12}], "agreement": {"margin": 0.2, "all methods": {"on_each_member's_sign": {"agree": 2, "disagree": 0}, "on_each_pair's_order": {"agree": 1, "disagree": 0}}, "r²SCAN+rVV10 against r²SCAN": {"on_each_member's_sign": {"agree": 2, "disagree": 0}, "on_each_pair's_order": {"agree": 1, "disagree": 0}, "mean_difference": -0.045, "mean_absolute_difference_as_percent_of_the_mean_size": 0.2, "mean_absolute_difference_in_changes_between_members_as_percent_of_their_mean_size": 4.5}, "PBEsol against r²SCAN": {"on_each_member's_sign": {"agree": 2, "disagree": 0}, "on_each_pair's_order": {"agree": 1, "disagree": 0}, "mean_difference": -0.35, "mean_absolute_difference_as_percent_of_the_mean_size": 1.8, "mean_absolute_difference_in_changes_between_members_as_percent_of_their_mean_size": 17.9}, "RPBE against r²SCAN": {"on_each_member's_sign": {"agree": 2, "disagree": 0}, "on_each_pair's_order": {"agree": 1, "disagree": 0}, "mean_difference": 0.025, "mean_absolute_difference_as_percent_of_the_mean_size": 0.7, "mean_absolute_difference_in_changes_between_members_as_percent_of_their_mean_size": 18.6}}}]}